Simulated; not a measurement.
{"formula": "Ra4US6", "space_group": "R-3c", "property": "Bader charges", "method": {"name": "r²SCAN+rVV10, with Bader's analysis of the density", "program": "our DFT code", "known_error": "In our tests on over 100 crystals, our DFT code's and VASP's mean charges of an element differed by 0.01 e in the median, and by about 0.3 e at most, in perchlorates, where our DFT code's match a calculation with all the electrons."}, "notes": ["Sites are numbered by element in the order of the structure's list, and are given only where an element's atoms differ by 0.05 e or more.", "A Bader charge is not an oxidation state: in a salt it's usually smaller, and in an alloy it also counts how the atoms share the space.", "Our own script averages the atoms' charges, and gives any maximum of the density on a bond between two like atoms of a non-metal or metalloid to those atoms.", "The values leave out spin–orbit coupling.", "The remaining notes are on the crystal's structure and ground state.", "Nearly all the compounds of Ra from which the hull is built are copies of like elements' compounds, so a missing competing phase is likelier than usual.", "A partly filled 5f shell has several states in r²SCAN, and a calculation can end in one that is up to 0.1 eV per atom above the lowest, with another gap and another ranking of the magnetic orders.", "The ground state's moments on uranium are the spins alone, without the orbital moments that spin–orbit coupling brings. The real moments on uranium, and their order, may be quite different, or they may vanish.", "r²SCAN puts the filled 5f levels of uranium too high and the empty ones too low, so the real gap may be much wider than r²SCAN's.", "With spin–orbit coupling a gap in r²SCAN+rVV10 is usually too narrow, so it needn't be nearer the real one than the gap without.", "r²SCAN+rVV10 can choose the wrong magnetic order, or give one to a crystal that really has none."], "caution": "The crystal's structure or ground state is in some doubt; see the notes after the results.", "structure": {"cell": {"a": 12.459, "c": 15.587}, "sites": [["Ra", "6a", 0, 0, 0.25], ["Ra", "18e", 0.3704, 0, 0.25], ["U", "6b", 0, 0, 0], ["S", "36f", 0.0259, 0.1895, 0.3978]], "relaxed_in": "r²SCAN+rVV10", "starting_structure": "a guess, made by putting other elements into another crystal's structure, with its cell estimated from like compounds, by learned potentials and a fit to DFT's volumes"}, "values": {"mean_charges_e": {"Ra": 1.51, "U": 2.06, "S": -1.35}, "charges_of_unlike_sites_e": {"Ra1": 1.47, "Ra2": 1.53}, "mean_basin_volumes_Å3": {"Ra": 32.0, "U": 19.2, "S": 33.7}}, "ground_state": {"method": "r²SCAN+rVV10", "program": "our DFT code", "energy_above_hull_meV_per_atom": 0, "magnetic_order": "ferromagnetic", "kind_of_order_is_decided_in_this_method": false}, "notes_on_the_results": {"notes": ["The remaining notes are on the crystal's structure and ground state.", "The magnetic order is undecided, since the lowest states are too close to rank with confidence.", "The gap depends on the order: in r²SCAN+rVV10 and on the same k-points, another state, with opposed spins and no net moment, has a gap that is 0.13 eV wider."]}, "run_times": {"this_property": ["Our DFT code, r²SCAN+rVV10 single point with Bader charges (22 atoms, 80 k-points, spin-polarised): 11 min on 16 vCPUs (Intel Xeon)."]}}